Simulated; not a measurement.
{"material": "F-43m SiGe(110) on Ia-3 Dy₂O₃(110)", "family": "junctions of semiconductors and insulators", "design": {"substrate": "Dy2O3", "film": "SiGe", "fit": 1}, "method": "One abrupt interface between two stoichiometric slabs in vacuum, at 0 K, with the film strained to the substrate. Indices are on the axes of each space group's standard setting. Each crystal was relaxed beforehand in r²SCAN+rVV10 in VASP. The learned potential PET-MAD ranked its faces and endings, and with D3 chose the arrangement, and but for magnetic metals and some other magnets set the film's thinning and inner displacements and each slab's far face, which DFT holds as they are. r²SCAN+rVV10 in our DFT code (PAW, 480 eV, dipole correction) relaxed up to 6 Å on each side of the interface, and the same atoms of each slab alone, for up to three pairs of endings. The values are those of the pair with the highest work of separation less the cost of its two cuts, which is the potential's less what the bare slabs gain in DFT. Band edges are those of the unstrained bulk crystals in HSE06, plus any spin–orbit shift from r²SCAN in VASP, lined up by the atoms' potentials in each slab's middle, and followed to the interface along any field there.", "check_against_measurements": {"summary": "The valence offsets were compared with published measurements on 103 pairs, whatever face was measured, and the conduction offsets on 40, many of them derived from measured gaps. They were 0.91 and 0.93 eV off (root mean square). Half of the valence offsets were within 0.38 eV, but 19 missed by over 1 eV, and the worst by 3.9 eV. Sorted afterwards, those with a face that is said to be made neutral by a partly filled plane, or with a warning of a field, did no better than predicting no change, and those with a gap of over 6 eV were about 1.2 eV off. The work and the dipole are unchecked. About a fifth of the library was added after this comparison: most of its magnets, ordered alloys and semimetals, every crystal of over 24 atoms, and those with Pr, Nd or a noble gas.", "properties": {"valence offset": {"bar": "missed, with a mean error in a change of 0.92 eV, against a bar of 0.35 and 1.76 for predicting no change", "least_change_taken_as_resolved": "0.95 eV"}, "conduction offset": {"bar": "missed, with a mean error in a change of 0.70 eV, against a bar of 0.35 and 1.42 for predicting no change", "least_change_taken_as_resolved": "0.95 eV"}}}, "known_limit": "Where our DFT code holds a lanthanide's 4f shell in the core, it uses pslibrary's PAW files with an added f projector. That projector was set by agreement with VASP, so a repeat in VASP isn't wholly independent. Our DFT code often warns that a k-mesh, which is shifted off Γ, lacks the crystal's symmetry. For 107 bulk crystals with that warning, the HSE06 gaps were within 0.1 eV of VASP's. Its effect on the slabs is untested.", "warnings": ["The 4f electrons of Dy are held in the core, as for a trivalent atom, by pslibrary's PAW files with an added f projector that was set by agreement with VASP.", "Only those faces of Dy₂O₃ that have small cells were tried, so it may have one of lower energy.", "Nothing tests how far the two crystals would react in time, or whether this interface could be grown. Other faces, endings or oxygen contents can give very different values."], "caution": "Some of these results are doubtful; see the notes after them.", "substrate": {"formula": "Dy2O3", "space_group": "Ia-3", "lattice_lengths_A": [10.57, 10.57, 10.57], "face": "(110)", "cells_in_the_ending": 1, "outer_planes_before_relaxing": "DyO₃, Dy₃O₂ at 0.4 Å, O at 0.6 Å, Dy₃O₃ at 2.1 Å", "on_the_relaxed_bare_face": "each element's outermost atom lies at a depth of 0.0 Å for O and 0.2 Å for Dy", "hse06_gap_eV": 5.49, "r2scan_rvv10_gap_without_spin_orbit_coupling_eV": 4.43, "spin_orbit_coupling_included": true, "bare_ionisation_energy_eV": 6.06, "bare_electron_affinity_eV": 0.57}, "film": {"formula": "SiGe", "space_group": "F-43m", "lattice_lengths_A": [5.53, 5.53, 5.53], "face": "(110)", "cells_in_the_ending": 1, "outer_planes_before_relaxing": "SiGe, SiGe at 2.0 Å", "on_the_relaxed_bare_face": "each element's outermost atom lies at a depth of 0.0 Å for Ge and 0.8 Å for Si", "note": "The lattice lengths are the unstrained crystal's, and the bare levels the strained film's.", "hse06_gap_eV": 1.01, "r2scan_rvv10_gap_without_spin_orbit_coupling_eV": 0.72, "spin_orbit_coupling_included": true, "bare_ionisation_energy_eV": 4.99, "bare_electron_affinity_eV": 3.98}, "fit": "4 cells of SiGe(110) on 1 of Dy₂O₃(110), with [1-11] along [1-1-1], in 79.0 Å² and 204 atoms; the film is strained by −4.4% and −4.4% in the plane and +3.3% along its normal", "values": {"valence_offset_eV": 3.56, "conduction_offset_eV": -0.93, "work_of_separation_J_per_m2": 1.88, "shortest_distance_across_A": 1.68, "interface_dipole_eV": 2.48, "alignment": "straddling (type I), with the lower conduction edge in SiGe and the higher valence edge in SiGe"}, "standard_errors": {}, "definitions": {"valence_offset_eV": "The film's valence edge less the substrate's.", "conduction_offset_eV": "The film's conduction edge less the substrate's.", "work_of_separation_J_per_m2": "The energy to part the interface into two relaxed slabs, with the film still strained.", "shortest_distance_across_A": "The shortest distance between an atom of the substrate and one of the film.", "interface_dipole_eV": "How far joining raises the film's levels against the substrate's, from where a common vacuum level puts them."}, "search": ["the learned potential PET-MAD, with D3's dispersion, relaxed 32 placings of 2 pairs of endings, and has a work of separation of 2.00 J/m² for this one", "Dy₂O₃ ends, before relaxing and in one cell of its face, in DyO₃, Dy₃O₂ at 0.4 Å, O at 0.6 Å, Dy₃O₃ at 2.1 Å", "SiGe ends, before relaxing and in one cell of its face, in SiGe, SiGe at 2.0 Å", "the far face of SiGe, away from the interface, is capped with hydrogen, which the count of atoms includes", "the potential has no spin, and was given Y in place of Dy"], "other_endings": ["in the same DFT with Dy₂O₃ ending in Dy₃O₃, DyO₃ at 0.4 Å, DyO₃ at 1.9 Å, Dy₃O₂ at 2.2 Å, which ranks 0.06 J/m² behind: valence offset +4.34 eV, conduction offset −0.14 eV, dipole +3.47 eV and work of separation 1.82 J/m², with a bare ionisation energy of 5.86 eV for Dy₂O₃ and Si–O nearest across (its joined cell's furthest atom, of O, moved 1.12 Å; less sure, for states deep in a bare slab's gap)"], "bonding": "shortest distance across 1.68 Å (Si–O, the film's atom first); contacts within 1.17 times their covalent radii and 0.7 Å of both atoms' shortest: Si–O 3.8 per nm² at 1.68–1.71 Å, Ge–Dy 5.1 per nm² at 2.90–3.06 Å, Si–Dy 2.5 per nm² at 3.12–3.13 Å", "structure": {"cell_A": [[9.154, 0.0, 0.0], [-3.051, 8.63, 0.0], [0.0, 0.0, 56.0]], "symbols": "Dy O O O Dy Dy O O O Dy O Dy O O Dy Dy O O Dy O Dy O O O Dy Dy O O O Dy O Dy O O Dy Dy O O Dy O Dy O O O Dy Dy O O O Dy O Dy O O Dy Dy O O Dy O Dy O O O Dy Dy O O O Dy O Dy O O Dy Dy O O Dy O Dy O O O Dy Dy O O O Dy O Dy O O Dy Dy O O Dy O Ge Si Ge Si Ge Si Ge Si Ge Si Ge Si Ge Si Ge Si Ge Si Ge Si Ge Si Ge Si H H Ge Si Ge Si Ge Si Ge Si Ge Si Ge Si Ge Si Ge Si Ge Si Ge Si Ge Si Ge Si H H Ge Si Ge Si Ge Si Ge Si Ge Si Ge Si Ge Si Ge Si Ge Si Ge Si Ge Si Ge Si H H Ge Si Ge Si Ge Si Ge Si Ge Si Ge Si Ge Si Ge Si Ge Si Ge Si Ge Si Ge Si H H", "substrate_atoms": 100, "positions_from_the_learned_potential_A": [[1.73, 5.12, 6.8], [5.41, 7.99, 6.77], [5.15, 0.82, 6.76], [3.92, 5.13, 6.84], [4.37, 2.92, 7.01], [-1.75, 7.25, 7.02], [6.48, 3.27, 7.16], [2.04, 3.06, 7.09], [-0.43, 5.51, 6.97], [7.3, 1.18, 7.18], [-0.76, 8.54, 8.39], [4.39, 6.59, 8.39], [2.03, 6.39, 8.52], [-0.49, 2.27, 8.68], [-1.5, 4.28, 8.64], [1.5, 8.61, 8.71], [6.59, 6.32, 8.8], [4.01, 2.17, 9.03], [1.68, 2.01, 8.99], [6.78, 0.09, 9.04], [-1.33, 7.39, 10.41], [6.59, 3.24, 10.46], [4.06, 5.6, 10.43], [-0.47, 5.25, 10.54], [1.72, 5.67, 10.64], [7.81, 1.36, 10.62], [2.05, 3.47, 10.71], [0.83, 7.83, 10.78], [0.85, 0.79, 10.8], [4.39, 3.39, 10.86], [3.9, 8.62, 12.17], [7.43, 4.45, 12.25], [-2.32, 6.71, 12.26], [3.78, 1.84, 12.4], [4.58, 6.47, 12.49], [1.53, 2.16, 12.49], [-0.73, 2.48, 12.58], [2.32, 6.24, 12.72], [1.72, 8.49, 12.73], [5.25, 4.32, 12.81], [7.82, 0.94, 14.12], [2.2, 3.51, 14.19], [-0.85, 5.11, 14.2], [1.0, 0.86, 14.28], [-1.72, 7.27, 14.36], [4.38, 2.96, 14.36], [0.47, 7.7, 14.44], [5.11, 7.37, 14.51], [5.63, 1.09, 14.52], [1.33, 5.53, 14.6], [5.38, 4.23, 15.91], [1.33, 2.3, 15.99], [8.16, 2.11, 16.0], [2.58, 6.61, 16.14], [4.58, 0.0, 16.23], [-1.53, 4.32, 16.23], [3.53, 2.02, 16.32], [-2.05, 6.52, 16.46], [4.77, 6.33, 16.47], [0.73, 4.4, 16.55], [4.77, 3.1, 17.86], [0.47, 7.54, 17.93], [1.0, 1.26, 17.94], [5.63, 0.93, 18.02], [7.82, 1.36, 18.1], [1.72, 5.67, 18.1], [5.11, 7.77, 18.17], [6.95, 3.52, 18.25], [3.9, 5.12, 18.26], [-1.72, 7.69, 18.34], [0.83, 4.29, 19.66], [4.39, 0.13, 19.74], [3.8, 2.39, 19.78], [6.83, 6.17, 19.91], [1.52, 2.15, 19.98], [4.59, 6.46, 19.96], [2.36, 6.8, 20.01], [8.39, 1.88, 20.21], [-1.35, 4.18, 20.2], [-0.87, 8.62, 20.25], [1.74, 5.27, 21.56], [5.26, 7.77, 21.83], [5.23, 0.84, 21.77], [4.11, 5.15, 21.74], [4.39, 2.96, 21.88], [-1.69, 7.34, 21.86], [6.58, 3.42, 21.98], [2.15, 3.09, 21.99], [-0.48, 5.46, 22.02], [7.43, 1.2, 22.08], [2.35, 0.15, 23.1], [4.31, 6.54, 23.49], [2.2, 6.67, 23.08], [-0.37, 2.35, 23.22], [-1.31, 4.24, 23.65], [1.4, 8.53, 23.68], [6.59, 6.21, 24.24], [3.95, 2.13, 24.25], [1.63, 2.05, 23.86], [6.74, 0.01, 24.29], [3.35, 1.47, 48.05], [1.03, 1.42, 48.05], [0.31, 6.87, 46.04], [4.08, 2.49, 46.04], [3.36, 1.47, 44.02], [1.03, 7.89, 44.02], [0.31, 6.87, 42.01], [4.08, 2.5, 42.01], [3.36, 1.47, 39.99], [1.03, 7.89, 39.99], [6.41, 2.55, 37.97], [4.08, 2.5, 37.97], [3.36, 1.47, 35.95], [1.03, 7.89, 35.95], [0.31, 6.87, 33.93], [4.08, 2.5, 33.93], [3.36, 1.47, 31.91], [1.03, 7.89, 31.91], [0.3, 6.88, 29.9], [4.06, 2.47, 29.85], [3.39, 1.48, 27.77], [0.98, 7.85, 27.83], [0.32, 6.79, 25.83], [4.28, 2.74, 25.79], [3.91, 2.26, 49.24], [0.48, 0.64, 49.2], [3.35, 7.94, 48.05], [1.03, 7.89, 48.05], [3.36, 4.71, 46.04], [7.13, 0.33, 46.04], [3.36, 7.94, 44.02], [4.08, 5.73, 44.02], [3.36, 4.71, 42.01], [7.13, 0.34, 42.01], [3.36, 7.94, 39.99], [4.08, 5.73, 39.99], [0.31, 0.39, 37.97], [7.13, 0.34, 37.97], [3.36, 7.94, 35.95], [4.08, 5.73, 35.95], [3.36, 4.71, 33.93], [7.13, 0.34, 33.93], [3.36, 7.94, 31.91], [4.08, 5.73, 31.91], [3.38, 4.71, 29.89], [7.11, 0.31, 29.85], [3.33, 7.97, 27.78], [4.04, 5.73, 27.85], [3.35, 4.87, 25.78], [7.21, 0.56, 25.81], [6.96, 0.1, 49.24], [0.48, 7.11, 49.2], [0.3, 3.62, 48.05], [7.13, 3.57, 48.05], [0.31, 0.4, 46.04], [1.03, 4.65, 46.04], [0.31, 3.63, 44.02], [1.03, 1.42, 44.02], [0.31, 0.39, 42.01], [1.03, 4.65, 42.01], [0.31, 3.63, 39.99], [1.03, 1.42, 39.99], [3.36, 4.71, 37.97], [1.03, 4.65, 37.97], [0.31, 3.63, 35.95], [1.03, 1.42, 35.95], [0.31, 0.39, 33.93], [1.03, 4.65, 33.93], [0.31, 3.63, 31.91], [1.03, 1.42, 31.91], [0.3, 0.38, 29.93], [1.05, 4.67, 29.91], [0.34, 3.62, 27.92], [1.05, 1.39, 27.93], [0.36, 0.43, 25.94], [1.0, 4.52, 25.82], [0.86, 4.41, 49.24], [6.58, 2.79, 49.2], [6.4, 5.78, 48.05], [4.08, 5.73, 48.05], [6.41, 2.55, 46.04], [-2.02, 6.8, 46.04], [6.41, 5.79, 44.02], [7.13, 3.58, 44.02], [6.41, 2.55, 42.01], [-2.02, 6.81, 42.01], [6.41, 5.79, 39.99], [7.13, 3.57, 39.99], [0.31, 6.87, 37.97], [-2.02, 6.81, 37.97], [6.41, 5.79, 35.95], [7.13, 3.57, 35.95], [6.41, 2.55, 33.93], [-2.02, 6.81, 33.93], [6.41, 5.79, 31.91], [7.13, 3.57, 31.91], [6.4, 2.53, 29.93], [-2.04, 6.79, 29.86], [6.38, 5.79, 27.81], [7.16, 3.59, 27.98], [6.59, 2.79, 25.9], [-2.02, 6.84, 25.72], [-2.19, 6.57, 49.24], [3.53, 4.95, 49.2]], "relaxed_positions_A": [[1.73, 5.12, 6.8], [5.41, 7.99, 6.77], [5.15, 0.82, 6.76], [3.92, 5.13, 6.84], [4.37, 2.92, 7.01], [-1.75, 7.25, 7.02], [6.48, 3.27, 7.16], [2.04, 3.06, 7.09], [-0.43, 5.51, 6.97], [7.3, 1.18, 7.18], [-0.76, 8.54, 8.39], [4.39, 6.59, 8.39], [2.03, 6.39, 8.52], [-0.49, 2.27, 8.68], [-1.5, 4.28, 8.64], [1.5, 8.61, 8.71], [6.59, 6.32, 8.8], [4.01, 2.17, 9.03], [1.68, 2.01, 8.99], [6.78, 0.09, 9.04], [-1.33, 7.39, 10.41], [6.59, 3.24, 10.46], [4.06, 5.6, 10.43], [-0.47, 5.25, 10.54], [1.72, 5.67, 10.64], [7.81, 1.36, 10.62], [2.05, 3.47, 10.71], [0.83, 7.83, 10.78], [0.85, 0.79, 10.8], [4.39, 3.39, 10.86], [3.9, 8.62, 12.17], [7.43, 4.45, 12.25], [-2.32, 6.71, 12.26], [3.78, 1.84, 12.4], [4.58, 6.47, 12.49], [1.53, 2.16, 12.49], [-0.73, 2.48, 12.58], [2.32, 6.24, 12.72], [1.72, 8.49, 12.73], [5.25, 4.32, 12.81], [7.82, 0.94, 14.12], [2.2, 3.51, 14.19], [-0.85, 5.11, 14.2], [1.0, 0.86, 14.28], [-1.72, 7.27, 14.36], [4.38, 2.96, 14.36], [0.47, 7.7, 14.44], [5.11, 7.37, 14.51], [5.63, 1.09, 14.52], [1.33, 5.53, 14.6], [5.38, 4.23, 15.91], [1.33, 2.3, 15.99], [8.16, 2.11, 16.0], [2.58, 6.61, 16.14], [4.58, 0.0, 16.23], [-1.53, 4.32, 16.23], [3.53, 2.02, 16.32], [-2.05, 6.52, 16.46], [4.77, 6.33, 16.47], [0.73, 4.4, 16.55], [4.77, 3.1, 17.86], [0.47, 7.54, 17.93], [1.0, 1.26, 17.94], [5.63, 0.93, 18.02], [7.82, 1.36, 18.1], [1.72, 5.67, 18.1], [5.11, 7.77, 18.17], [6.95, 3.52, 18.25], [3.9, 5.12, 18.26], [-1.72, 7.69, 18.34], [0.84, 4.28, 19.63], [4.38, 0.14, 19.74], [3.8, 2.4, 19.77], [6.83, 6.16, 19.88], [1.52, 2.14, 19.99], [4.59, 6.47, 19.96], [2.35, 6.8, 20.0], [8.39, 1.89, 20.19], [-1.34, 4.18, 20.2], [-0.86, 8.61, 20.25], [1.76, 5.25, 21.55], [5.25, 7.78, 21.77], [5.2, 0.84, 21.75], [4.1, 5.15, 21.72], [4.39, 2.96, 21.89], [-1.7, 7.31, 21.86], [6.6, 3.42, 21.95], [2.13, 3.06, 22.0], [-0.46, 5.45, 21.97], [7.41, 1.19, 22.05], [2.32, 0.13, 23.12], [4.3, 6.56, 23.45], [2.2, 6.69, 23.04], [-0.37, 2.31, 23.22], [-1.28, 4.23, 23.62], [1.38, 8.53, 23.66], [6.63, 6.26, 24.08], [3.95, 2.13, 24.19], [1.62, 2.02, 23.87], [6.73, 0.03, 24.22], [3.41, 1.54, 47.96], [1.08, 1.49, 47.97], [0.37, 6.95, 45.95], [4.14, 2.57, 45.96], [3.41, 1.55, 43.94], [1.09, 7.97, 43.94], [0.36, 6.94, 41.93], [4.14, 2.57, 41.93], [3.41, 1.55, 39.91], [1.09, 7.97, 39.91], [6.46, 2.63, 37.89], [4.14, 2.57, 37.89], [3.41, 1.55, 35.87], [1.09, 7.97, 35.87], [0.36, 6.94, 33.85], [4.14, 2.57, 33.85], [3.41, 1.55, 31.83], [1.09, 7.97, 31.83], [0.36, 6.92, 29.85], [4.11, 2.54, 29.75], [3.42, 1.51, 27.66], [0.99, 7.88, 27.77], [0.35, 6.73, 25.8], [4.28, 2.76, 25.74], [3.96, 2.33, 49.16], [0.53, 0.72, 49.12], [3.41, 8.02, 47.96], [1.08, 7.97, 47.97], [3.42, 4.79, 45.95], [7.19, 0.41, 45.96], [3.41, 8.02, 43.94], [4.14, 5.81, 43.94], [3.41, 4.79, 41.93], [7.19, 0.42, 41.93], [3.41, 8.02, 39.91], [4.14, 5.81, 39.91], [0.36, 0.47, 37.89], [7.19, 0.42, 37.89], [3.41, 8.02, 35.87], [4.14, 5.81, 35.87], [3.41, 4.79, 33.85], [7.19, 0.42, 33.85], [3.41, 8.02, 31.83], [4.14, 5.81, 31.83], [3.44, 4.78, 29.82], [7.15, 0.41, 29.77], [3.35, 8.02, 27.73], [4.09, 5.8, 27.77], [3.41, 4.9, 25.7], [7.16, 0.61, 25.74], [7.02, 0.18, 49.16], [0.53, 7.19, 49.12], [0.36, 3.7, 47.96], [7.19, 3.65, 47.97], [0.37, 0.47, 45.95], [1.08, 4.73, 45.96], [0.36, 3.71, 43.94], [1.09, 1.5, 43.94], [0.36, 0.47, 41.93], [1.09, 4.73, 41.93], [0.36, 3.71, 39.91], [1.09, 1.5, 39.91], [3.41, 4.79, 37.89], [1.09, 4.73, 37.89], [0.36, 3.71, 35.87], [1.09, 1.5, 35.87], [0.36, 0.47, 33.85], [1.09, 4.73, 33.85], [0.36, 3.71, 31.83], [1.09, 1.5, 31.83], [0.32, 0.43, 29.89], [1.11, 4.72, 29.82], [0.39, 3.68, 27.82], [1.09, 1.45, 27.91], [0.26, 0.33, 26.03], [1.05, 4.49, 25.68], [0.91, 4.49, 49.16], [6.63, 2.87, 49.12], [6.46, 5.86, 47.96], [4.13, 5.81, 47.97], [6.47, 2.63, 45.95], [-1.97, 6.88, 45.96], [6.46, 5.86, 43.94], [7.19, 3.65, 43.94], [6.46, 2.63, 41.93], [-1.97, 6.89, 41.93], [6.46, 5.87, 39.91], [7.19, 3.65, 39.91], [0.36, 6.94, 37.89], [-1.97, 6.89, 37.89], [6.46, 5.87, 35.87], [7.19, 3.65, 35.87], [6.46, 2.63, 33.85], [-1.97, 6.89, 33.85], [6.46, 5.87, 31.83], [7.19, 3.65, 31.83], [6.43, 2.63, 29.86], [-1.97, 6.88, 29.79], [6.43, 5.88, 27.76], [7.22, 3.67, 27.89], [6.58, 2.85, 25.82], [-1.97, 6.87, 25.56], [-2.14, 6.65, 49.16], [3.58, 5.03, 49.12]], "largest_force_eV_per_A": 0.067}, "notes_on_the_results": {"warnings": ["Alone, the slab of SiGe has states deep in its gap, as a face that isn't fully reconstructed does. Its bare levels, the dipole and the work may therefore be far from a real surface's, and so may the line-up where the crystals hardly bond.", "The joined cell has next to no gap in r²SCAN, so the offsets depend on how the states there are filled."]}, "run_times": ["structure search with the learned potential PET-MAD and D3 (204 atoms): 603 s on 16 vCPUs (AMD EPYC).", "r²SCAN+rVV10 potentials and edges of a bulk crystal in our DFT code, 2 runs (2 to 40 atoms): 3 to 9 s each on 16 vCPUs (AMD EPYC).", "HSE06 band edges of a bulk crystal in our DFT code (40 atoms): 116 s on 60 vCPUs (AMD EPYC).", "HSE06 band edges of a bulk crystal in our DFT code (2 atoms): 4 s on 16 vCPUs (AMD EPYC).", "r²SCAN+rVV10 relaxation of a slab in our DFT code, 5 runs (100 to 204 atoms): 67 to 1,710 s each on 16 vCPUs (AMD EPYC, Intel Xeon).", "r²SCAN+rVV10 single point of a slab in our DFT code, 2 runs (204 atoms): 518 to 668 s each on 60 vCPUs (AMD EPYC).", "r²SCAN+rVV10 single point of a slab in our DFT code, 3 runs (100 to 104 atoms): 78 to 138 s each on 16 vCPUs (AMD EPYC)."]}